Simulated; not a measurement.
{"formula": "AgMgCr4Se8", "space_group": "F-43m", "property": "phonon spectrum", "method": {"name": "harmonic phonons by finite displacements in r²SCAN", "program": "The DFT code for the forces and phonopy 4.13 for the interpolation, with our own scripts for the force constants and sums", "known_error": "In our tests on crystals that r²SCAN makes magnetic metals, the highest optical frequency at Γ, without any longitudinal shift, was typically 4% from the measured one and at worst 19% (12 crystals), but it gave a stable ferromagnet (hcp Co) a large imaginary mode in two programs."}, "notes": ["The force constants are from frozen waves at 3 distinct wavevectors, on a superlattice that is at least 15 Å across.", "The electrons are smeared by 0.15 eV, which weakens any anomaly that comes from the Fermi surface.", "The sums over the modes are given whether or not the crystal survives to each temperature, and leave out anharmonicity, thermal expansion, the electrons' part and the spins' part.", "The k-points can move a metal's low modes far: in our tests a denser mesh raised one by half in one metal, and made a large imaginary one real in another.", "An instability that the Fermi surface causes between the calculated wavevectors could be missed, as could a weak one to a uniform strain.", "The Debye temperature is that of a Debye spectrum with the same mean frequency, and can lie far from the usual one, which rests on the sound waves.", "The dispersion's lines are in the reciprocal axes of the conventional cell, and run from Γ up to the wave that doubles the primitive cell. A point with * is interpolated, which is least sure for the lowest branches, and can make a real mode imaginary.", "The remaining notes are on the crystal's structure and ground state.", "Without a U, r²SCAN can turn an insulating sulfide or selenide with moments into a metal, as r²SCAN did GaV₄S₈ in our tests, though most such metals had no gap in HSE06 either.", "r²SCAN can give a metal moments that are too large, or that the real one lacks, and can choose the wrong order."], "values": {"has_imaginary_modes": false, "highest_frequency_cm-1": 292, "optical_frequencies_at_gamma_cm-1": [76, 76, 76, 88, 88, 88, 115, 115, 115, 135, 135, 135, 137, 137, 141, 141, 162, 162, 162, 189, 189, 189, 199, 213, 213, 223, 225, 225, 225, 236, 236, 236, 268, 268, 268, 276, 287, 287, 287], "frequencies_at_zone_boundary_cm-1": {"L": [39, 39, 62, 62, 79, 81, 91, 91, 105, 113, 116, 116, 126, 126, 142, 142, 142, 143, 147, 147, 160, 160, 176, 183, 183, 194, 206, 217, 217, 220, 229, 229, 235, 235, 252, 252, 253, 263, 269, 285, 285, 291], "X": [53, 53, 59, 59, 83, 94, 94, 100, 106, 106, 108, 110, 110, 140, 142, 143, 143, 144, 144, 153, 158, 158, 177, 179, 180, 180, 210, 219, 220, 228, 228, 241, 244, 244, 245, 249, 249, 254, 260, 285, 285, 292]}, "dispersion_cm-1": {"(ζ, 0, 0)": {"ζ = 0": [0, 0, 0, 76, 76, 76, 88, 88, 88, 115, 115, 115, 135, 135, 135, 137, 137, 141, 141, 162, 162, 162, 189, 189, 189, 199, 213, 213, 223, 225, 225, 225, 236, 236, 236, 268, 268, 268, 276, 287, 287, 287], "ζ = 1/2*": [30, 30, 62, 71, 71, 79, 90, 90, 93, 113, 113, 113, 123, 139, 140, 140, 141, 143, 146, 155, 160, 160, 183, 184, 184, 194, 211, 215, 220, 224, 226, 226, 237, 237, 243, 261, 261, 264, 269, 286, 286, 290], "ζ = 1": [53, 53, 59, 59, 83, 94, 94, 100, 106, 106, 108, 110, 110, 140, 142, 143, 143, 144, 144, 153, 158, 158, 177, 179, 180, 180, 210, 219, 220, 228, 228, 241, 244, 244, 245, 249, 249, 254, 260, 285, 285, 292]}, "(ζ, ζ, 0)": {"ζ = 0": [0, 0, 0, 76, 76, 76, 88, 88, 88, 115, 115, 115, 135, 135, 135, 137, 137, 141, 141, 162, 162, 162, 189, 189, 189, 199, 213, 213, 223, 225, 225, 225, 236, 236, 236, 268, 268, 268, 276, 287, 287, 287], "ζ = 1/2*": [39, 46, 64, 68, 79, 83, 84, 89, 101, 106, 108, 124, 129, 130, 141, 141, 143, 143, 147, 149, 157, 160, 179, 182, 183, 192, 207, 218, 219, 221, 229, 230, 235, 238, 249, 252, 257, 263, 265, 285, 286, 291], "ζ = 1": [53, 53, 59, 59, 83, 94, 94, 100, 106, 106, 108, 110, 110, 140, 142, 143, 143, 144, 144, 153, 158, 158, 177, 179, 180, 180, 210, 219, 220, 228, 228, 241, 244, 244, 245, 249, 249, 254, 260, 285, 285, 292]}, "(ζ, ζ, ζ)": {"ζ = 0": [0, 0, 0, 76, 76, 76, 88, 88, 88, 115, 115, 115, 135, 135, 135, 137, 137, 141, 141, 162, 162, 162, 189, 189, 189, 199, 213, 213, 223, 225, 225, 225, 236, 236, 236, 268, 268, 268, 276, 287, 287, 287], "ζ = 1/4*": [24, 24, 57, 72, 72, 81, 83, 91, 91, 112, 112, 120, 131, 131, 139, 141, 141, 144, 144, 153, 161, 161, 183, 186, 186, 198, 211, 215, 215, 222, 227, 227, 235, 235, 245, 262, 262, 269, 271, 286, 286, 290], "ζ = 1/2": [39, 39, 62, 62, 79, 81, 91, 91, 105, 113, 116, 116, 126, 126, 142, 142, 142, 143, 147, 147, 160, 160, 176, 183, 183, 194, 206, 217, 217, 220, 229, 229, 235, 235, 252, 252, 253, 263, 269, 285, 285, 291]}}, "density_of_states": {"bin_width_cm-1": 20, "percent_of_modes": [0, 2, 3, 6, 9, 7, 7, 16, 4, 7, 6, 12, 9, 4, 7]}, "mean_frequency_cm-1": 169, "mean_frequency_by_element_cm-1": {"Ag": 97, "Mg": 245, "Cr": 206, "Se": 151}, "debye_temperature_of_the_mean_frequency_K": 325, "widest_gap_cm-1": 14, "branch_groups": [{"branches": 22, "range_cm-1": [0, 162], "kinetic_energy_percent": {"Se": 74, "Cr": 12, "Ag": 12}}, {"branches": 4, "range_cm-1": [176, 199], "kinetic_energy_percent": {"Se": 78, "Cr": 12}}, {"branches": 13, "range_cm-1": [206, 276], "kinetic_energy_percent": {"Cr": 68, "Se": 30}}, {"branches": 3, "range_cm-1": [285, 292], "kinetic_energy_percent": {"Mg": 71, "Se": 26}}], "zero_point_energy_meV_per_atom": 31.5, "vibrational_free_energy_meV_per_atom": {"50 K": 31, "100 K": 27, "200 K": 8, "298 K": -22, "600 K": -156, "1000 K": -393}, "vibrational_entropy_J_per_K_mol_atoms": {"50 K": 3.6, "100 K": 11.3, "200 K": 24.5, "298 K": 33.6, "600 K": 50.4, "1000 K": 63.1}, "isochoric_heat_capacity_J_per_K_mol_atoms": {"50 K": 7.0, "100 K": 15.5, "200 K": 21.7, "298 K": 23.4, "600 K": 24.5, "1000 K": 24.8}, "isochoric_specific_heat_at_298_K_J_per_g_K": 0.337, "mean_on_site_force_constant_N_per_m": {"Ag": 74, "Mg": 93, "Cr": 142, "Se": 122}, "rms_displacement_along_one_axis_at_298_K_Å": {"Ag": 0.117, "Mg": 0.109, "Cr": 0.097, "Se": 0.098}, "rms_displacement_along_one_axis_at_0_K_Å": {"Ag": 0.044, "Mg": 0.058, "Cr": 0.045, "Se": 0.042}}, "structure": {"cell": {"a": 10.701}, "sites": [["Ag", "4a", 0, 0, 0], ["Mg", "4c", 0.25, 0.25, 0.25], ["Cr", "16e", 0.6256, 0.6256, 0.6256], ["Se", "16e", 0.3874, 0.3874, 0.3874], ["Se", "16e", 0.8615, 0.8615, 0.8615]], "relaxed_in": "r²SCAN", "starting_structure": "a guess, made by putting other elements into another crystal's structure, and relaxing or resizing it with learned potentials"}, "ground_state": {"method": "r²SCAN", "program": "dft", "energy_above_hull_meV_per_atom": 7, "magnetic_order": "ferromagnetic"}, "notes_on_the_results": {"notes": ["The zone's boundary is listed only where a wave doubles the cell. The softest mode there has 67% of its kinetic energy on Se, 21% on Cr and 11% on Ag, and moves the atoms mostly across the wavevector. Se moves furthest.", "The forces are those of its calculated ferromagnetic order at 0 K.", "The remaining notes are on the crystal's structure and ground state.", "The ground state's Fermi level lies about 0.3 eV below a gap of about 0.9 eV, with 1 hole between them for every 14 atoms."]}, "run_times": {"this_property": ["r²SCAN single point (14 atoms, 128 k-points, spin-polarised): 49 s on 4 vCPUs (AMD EPYC).", "r²SCAN single point, 24 runs (spin-polarised): from 29 s (14 atoms, 128 k-points) to 2.7 min (28 atoms, 64 k-points) on 16 vCPUs (AMD EPYC), summing to 41 min.", "phonopy, phonon spectrum and thermal properties from given force constants (14 atoms): 2 s on 4 vCPUs (Intel Xeon).", "phonopy, phonon density of states from given force constants (14 atoms): 2 s on 4 vCPUs (Intel Xeon).", "phonopy, phonon dispersion from given force constants (14 atoms): 1 s on 4 vCPUs (Intel Xeon).", "Together these used 11 vCPU-hours."]}}